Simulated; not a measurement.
{"formula": "Ba3Ag4", "space_group": "C2/m", "property": "orbital make-up of the electronic states", "method": {"name": "r²SCAN, with Löwdin's projections of the states", "program": "our DFT code", "known_error": "In our tests on 61 crystals, our DFT code and VASP agreed within 0.05 eV on a centre and 1 point on a share nine times in ten, but another choice of orbitals often changes a share by 10 to 60% of itself, and typically moves a centre by 0.1 eV, or by 0.3 for an early metal's d and 0.7 for a metal's p."}, "notes": ["Our DFT code projects the states on free atoms' orbitals, made orthogonal by Löwdin's method, and our own script averages over energy, so counts and shares are approximate.", "A shell's centre is the mean energy of the middle 80% of its filled states, over all its element's atoms, and its marks are the means around their 10% and 90% points. Its count includes its share of the bonds, so a formally empty shell has one too.", "Energies are from the Fermi level, and states are counted down to −12 eV, or −17 for Ba 5p. A shell may have gaps between its marks, so its centre is a mean and needn't be a level. Weight in a distant band can pull a mark far out, and the centre too.", "Densities of states are of both spins, and are converged to about 5%, except beside narrow peaks and in dips. Those at the Fermi level are averaged over about 0.1 eV, so beside a steep edge they take in its tail.", "The rest of the states lies in shells that aren't named, such as most elements' outer s, or in no orbital, as between the atoms. Most metals' empty p shells aren't projected on, so their neighbours' counts and shares take in part of that weight.", "The empty d shell of Ba is projected on for the shares, and not for the counts.", "The d shell of Ba is wide enough to take in part of the neighbours' states, so its weight at the Fermi level can be too high.", "These states are calculated without spin–orbit coupling, which would split Ba 5p."], "structure": {"cell": {"a": 12.234, "b": 4.773, "c": 17.186, "beta": 110.07}, "sites": [["Ba", "4i", 0.0293, 0, 0.2693], ["Ba", "4i", 0.1756, 0, 0.5781], ["Ba", "4i", 0.3274, 0, 0.9021], ["Ag", "4i", 0.0605, 0, 0.9442], ["Ag", "4i", 0.3241, 0, 0.2679], ["Ag", "4i", 0.3908, 0, 0.1232], ["Ag", "4i", 0.4713, 0, 0.5771]], "relaxed_in": "r²SCAN", "starting_structure": "a guess, made by putting other elements into another crystal's structure, and relaxing or resizing it with learned potentials"}, "values": {"filled_shells": {"Ba 5p": {"electrons_per_atom": 6.0, "centre_eV": -14.39, "lower_mark_eV": -14.6, "upper_mark_eV": -14.2}, "Ag 4d": {"electrons_per_atom": 9.9, "centre_eV": -4.9, "lower_mark_eV": -5.5, "upper_mark_eV": -4.3}}, "states_at_the_fermi_level_per_eV_per_atom": 0.65, "mean_states_per_eV_per_atom_in_ranges_from_the_fermi_level": {"−1.5 to 0 eV": 0.36, "−0.3 to 0 eV": 0.59, "0 to 0.3 eV": 0.62, "0 to 1.5 eV": 1.02}, "shares_at_the_fermi_level_percent": {"Ba 5d": 61, "Ag 4d": 2, "the rest": 37}, "states_at_the_fermi_level_per_eV_per_atom_of_its_element": {"Ba 5d": 0.92, "Ag 4d": 0.028}}, "ground_state": {"method": "r²SCAN", "program": "our DFT code", "energy_above_hull_meV_per_atom": 8, "magnetic_order": "none"}, "notes_on_the_results": {"notes": ["Within 1.5 eV of the Fermi level the density of states, per eV and atom and averaged over about 0.1 eV, is highest (1.50) at +1.10 eV. Within 1.5 eV of the Fermi level it is lowest (0.23) at the lower end of that range."]}, "run_times": {"this_property": ["Our DFT code, r²SCAN single point with density of states, 2 runs (14 atoms, 8×8×8 k-mesh, 15×15×15 k-mesh for the density of states): 6.0 to 6.9 min each on 16 vCPUs (AMD EPYC).", "Of these, the runs added for the analysis of the shells (methods run: r²SCAN) used 97 vCPU-minutes.", "Of these, the runs added for the analysis of the Fermi level (methods run: r²SCAN) used 1.8 vCPU-hours.", "A calculation may also rest on runs that weren't added for it."]}}